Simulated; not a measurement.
{"material": "P4₂/mnm MgF₂(110) on I-42d CdSiAs₂(101)", "family": "junctions of semiconductors and insulators", "design": {"substrate": "CdSiAs2", "film": "MgF2", "fit": 1}, "method": "One abrupt interface between two stoichiometric slabs in vacuum, at 0 K, with the film strained to the substrate. Indices are on the axes of each space group's standard setting. Each crystal was relaxed beforehand in r²SCAN+rVV10 in VASP. The learned potential PET-MAD ranked its faces and endings, and with D3 chose the arrangement, and but for magnetic metals and some other magnets set the film's thinning and inner displacements and each slab's far face, which DFT holds as they are. r²SCAN+rVV10 in our DFT code (PAW, 480 eV, dipole correction) relaxed up to 6 Å on each side of the interface, and the same atoms of each slab alone, for up to three pairs of endings. The values are those of the pair with the highest work of separation less the cost of its two cuts, which is the potential's less what the bare slabs gain in DFT. Band edges are those of the unstrained bulk crystals in HSE06, plus any spin–orbit shift from r²SCAN in VASP, lined up by the atoms' potentials in each slab's middle, and followed to the interface along any field there.", "check_against_measurements": {"summary": "The valence offsets were compared with published measurements on 103 pairs, whatever face was measured, and the conduction offsets on 40, many of them derived from measured gaps. They were 0.91 and 0.93 eV off (root mean square). Half of the valence offsets were within 0.38 eV, but 19 missed by over 1 eV, and the worst by 3.9 eV. Sorted afterwards, those with a face that is said to be made neutral by a partly filled plane, or with a warning of a field, did no better than predicting no change, and those with a gap of over 6 eV were about 1.2 eV off. The work and the dipole are unchecked. About a fifth of the library was added after this comparison: most of its magnets, ordered alloys and semimetals, every crystal of over 24 atoms, and those with Pr, Nd or a noble gas.", "properties": {"valence offset": {"bar": "missed, with a mean error in a change of 0.92 eV, against a bar of 0.35 and 1.76 for predicting no change", "least_change_taken_as_resolved": "0.95 eV"}, "conduction offset": {"bar": "missed, with a mean error in a change of 0.70 eV, against a bar of 0.35 and 1.42 for predicting no change", "least_change_taken_as_resolved": "0.95 eV"}}}, "known_limit": "Our DFT code often warns that a k-mesh, which is shifted off Γ, lacks the crystal's symmetry. For 107 bulk crystals with that warning, the HSE06 gaps were within 0.1 eV of VASP's. Its effect on the slabs is untested.", "warnings": ["Nothing tests how far the two crystals would react in time, or whether this interface could be grown. Other faces, endings or oxygen contents can give very different values."], "caution": "Some of these results are doubtful; see the notes after them.", "substrate": {"formula": "CdSiAs2", "space_group": "I-42d", "lattice_lengths_A": [5.9, 5.9, 10.918], "face": "(101)", "cells_in_the_ending": 2, "outer_planes_before_relaxing": "Cd, As at 0.6 Å, Cd at 1.3 Å, As₂ at 2.2 Å", "on_the_relaxed_bare_face": "each element's outermost atom lies at a depth of 0.0 Å for As, 0.5 Å for Cd and 2.1 Å for Si", "hse06_gap_eV": 1.45, "r2scan_rvv10_gap_without_spin_orbit_coupling_eV": 1.13, "spin_orbit_coupling_included": true, "bare_ionisation_energy_eV": 5.1, "bare_electron_affinity_eV": 3.65}, "film": {"formula": "MgF2", "space_group": "P4_2/mnm", "lattice_lengths_A": [4.586, 4.586, 3.027], "face": "(110)", "cells_in_the_ending": 1, "outer_planes_before_relaxing": "F, Mg₂F₂ at 1.3 Å, F at 2.6 Å", "on_the_relaxed_bare_face": "each element's outermost atom lies at a depth of 0.0 Å for F and 1.1 Å for Mg", "note": "The lattice lengths are the unstrained crystal's, and the bare levels the strained film's.", "hse06_gap_eV": 9.63, "r2scan_rvv10_gap_without_spin_orbit_coupling_eV": 8.14, "spin_orbit_coupling_included": false, "bare_ionisation_energy_eV": 11.6, "bare_electron_affinity_eV": 1.97}, "fit": "4 cells of MgF₂(110) on 2 of CdSiAs₂(101), with [001] along [010], in 73.2 Å² and 224 atoms; the film is strained by −2.5% and −4.3% in the plane and +1.2% along its normal", "values": {"valence_offset_eV": -6.47, "conduction_offset_eV": 1.71, "work_of_separation_J_per_m2": 0.38, "shortest_distance_across_A": 2.38, "interface_dipole_eV": 0.03, "alignment": "straddling (type I), with the lower conduction edge in CdSiAs₂ and the higher valence edge in CdSiAs₂"}, "standard_errors": {}, "definitions": {"valence_offset_eV": "The film's valence edge less the substrate's.", "conduction_offset_eV": "The film's conduction edge less the substrate's.", "work_of_separation_J_per_m2": "The energy to part the interface into two relaxed slabs, with the film still strained.", "shortest_distance_across_A": "The shortest distance between an atom of the substrate and one of the film.", "interface_dipole_eV": "How far joining raises the film's levels against the substrate's, from where a common vacuum level puts them."}, "search": ["the learned potential PET-MAD, with D3's dispersion, relaxed 32 placings, and has a work of separation of 0.45 J/m² for this one", "CdSiAs₂(101) is made neutral by a partly filled outer plane, and ends, before relaxing and in 2 cells of its face, in Cd, As at 0.6 Å, Cd at 1.3 Å, As₂ at 2.2 Å", "MgF₂ ends, before relaxing and in one cell of its face, in F, Mg₂F₂ at 1.3 Å, F at 2.6 Å"], "other_endings": [], "bonding": "shortest distance across 2.38 Å (F–Cd, the film's atom first); contacts within 1.17 times their covalent radii and 0.7 Å of both atoms' shortest: Mg–As 1.4 per nm² at 2.78 Å", "structure": {"cell_A": [[5.9, 0.0, 0.0], [0.0, 12.41, 0.0], [0.0, 0.0, 60.48]], "symbols": "Cd As Cd As As Si Si As As Si Si As As Cd Cd As As Cd Cd As As Si Si As As Si Si As As Cd Cd As As Cd Cd As As Si Si As As Si Si As As Cd Cd As As Cd Cd As As Si Si As As Si Si As As Cd Cd As As Cd Cd As As Si Si As As Si Si As As Cd As Cd F Mg Mg F F F F Mg Mg F F F F Mg Mg F F F F Mg Mg F F F F Mg Mg F F F F Mg Mg F F F F Mg Mg F F F F Mg Mg F F F F Mg Mg F F F F Mg Mg F F F F Mg Mg F F F F Mg Mg F F F F Mg Mg F F F F Mg Mg F F F F Mg Mg F F F F Mg Mg F F F F Mg Mg F F F F Mg Mg F F F F Mg Mg F F F F Mg Mg F F F F Mg Mg F F F F Mg Mg F F F F Mg Mg F F F F Mg Mg F F F", "substrate_atoms": 80, "positions_from_the_learned_potential_A": [[2.83, 5.12, 7.36], [0.9, 6.64, 6.89], [2.5, 8.33, 8.16], [1.25, 10.63, 8.45], [4.67, 3.94, 8.61], [2.62, 12.16, 9.54], [0.03, 5.95, 8.96], [4.63, 7.86, 9.65], [1.67, 1.82, 9.37], [5.86, 9.78, 10.26], [3.01, 3.57, 10.3], [4.48, 11.65, 10.78], [1.49, 5.36, 10.76], [0.1, 1.31, 11.5], [2.93, 7.39, 11.62], [1.22, 9.31, 12.22], [4.2, 3.09, 12.26], [2.95, 11.2, 12.88], [0.0, 4.99, 12.88], [1.48, 0.8, 13.74], [4.42, 7.01, 13.74], [2.95, 2.59, 14.18], [0.0, 8.8, 14.18], [4.66, 10.7, 14.83], [1.71, 4.5, 14.83], [0.0, 0.19, 15.48], [2.95, 6.4, 15.48], [4.42, 1.98, 15.91], [1.48, 8.19, 15.91], [0.0, 4.0, 16.77], [2.95, 10.2, 16.77], [1.24, 12.1, 17.42], [4.19, 5.9, 17.42], [2.95, 1.59, 18.07], [0.0, 7.8, 18.07], [1.48, 3.61, 18.93], [4.42, 9.81, 18.93], [2.95, 5.4, 19.37], [0.0, 11.6, 19.37], [4.66, 1.09, 20.02], [1.71, 7.3, 20.02], [0.0, 3.0, 20.67], [2.95, 9.2, 20.67], [4.42, 4.79, 21.1], [1.48, 10.99, 21.1], [0.0, 6.8, 21.96], [2.95, 0.6, 21.96], [1.24, 2.5, 22.61], [4.19, 8.7, 22.61], [2.95, 4.4, 23.26], [0.0, 10.6, 23.26], [1.48, 6.41, 24.12], [4.42, 0.21, 24.12], [2.95, 8.2, 24.56], [0.0, 2.0, 24.56], [4.66, 3.9, 25.21], [1.71, 10.1, 25.21], [0.0, 5.8, 25.86], [2.95, 12.01, 25.86], [4.42, 7.59, 26.3], [1.48, 1.38, 26.3], [0.0, 9.61, 27.15], [2.95, 3.4, 27.15], [1.25, 5.32, 27.75], [4.16, 11.5, 27.83], [3.04, 7.09, 28.55], [0.03, 0.96, 28.48], [1.54, 9.17, 29.25], [4.46, 3.0, 29.24], [2.91, 11.05, 29.81], [0.05, 4.8, 29.69], [4.64, 6.57, 30.65], [1.64, 0.5, 30.51], [5.6, 8.65, 30.49], [2.95, 2.47, 31.01], [4.2, 10.15, 31.59], [1.77, 4.51, 31.28], [5.5, 12.38, 32.19], [3.97, 1.95, 33.03], [5.72, 3.75, 32.73], [3.19, 2.15, 53.59], [3.19, 11.43, 52.09], [4.66, 2.12, 52.41], [4.67, 0.2, 52.37], [4.66, 10.24, 52.31], [3.19, 2.1, 50.97], [3.19, 11.44, 50.2], [3.19, 2.12, 48.99], [4.66, 11.43, 48.88], [4.66, 9.56, 48.95], [4.66, 0.89, 48.93], [3.19, 11.43, 47.61], [3.19, 2.13, 46.94], [3.19, 11.43, 45.64], [4.66, 2.12, 45.64], [4.66, 0.25, 45.64], [4.66, 10.2, 45.63], [3.19, 2.12, 44.33], [3.19, 11.43, 43.66], [3.19, 2.12, 42.36], [4.66, 11.43, 42.36], [4.66, 9.56, 42.36], [4.66, 0.89, 42.35], [3.19, 11.43, 41.05], [3.19, 2.13, 40.38], [3.19, 11.43, 39.03], [4.65, 2.14, 39.1], [4.66, 0.26, 38.96], [4.67, 10.21, 39.08], [3.17, 2.19, 37.74], [3.18, 11.22, 37.01], [3.2, 2.1, 35.74], [4.66, 11.41, 35.65], [4.68, 9.49, 35.43], [4.69, 0.87, 35.94], [3.2, 11.52, 34.43], [3.19, 8.35, 53.59], [3.19, 5.22, 52.09], [4.66, 8.32, 52.41], [4.67, 6.41, 52.37], [4.66, 4.03, 52.31], [3.19, 8.31, 50.97], [3.19, 5.24, 50.2], [3.19, 8.33, 48.99], [4.66, 5.23, 48.88], [4.66, 3.36, 48.95], [4.66, 7.1, 48.93], [3.19, 5.22, 47.61], [3.19, 8.33, 46.94], [3.19, 5.23, 45.64], [4.66, 8.33, 45.64], [4.66, 6.45, 45.64], [4.66, 4.0, 45.63], [3.19, 8.32, 44.33], [3.19, 5.23, 43.66], [3.19, 8.33, 42.36], [4.66, 5.23, 42.36], [4.66, 3.35, 42.36], [4.66, 7.1, 42.35], [3.19, 5.22, 41.05], [3.19, 8.33, 40.38], [3.18, 5.23, 39.06], [4.66, 8.34, 39.13], [4.66, 6.47, 39.0], [4.66, 4.01, 39.07], [3.18, 8.4, 37.77], [3.15, 5.2, 37.07], [3.19, 8.36, 35.88], [4.64, 5.22, 35.75], [4.71, 3.32, 35.79], [4.66, 7.13, 35.78], [3.22, 5.24, 34.47], [0.24, 2.15, 53.59], [0.24, 11.43, 52.09], [1.71, 2.12, 52.41], [1.72, 0.2, 52.37], [1.71, 10.24, 52.31], [0.24, 2.1, 50.97], [0.24, 11.44, 50.2], [0.24, 2.12, 48.99], [1.71, 11.43, 48.88], [1.71, 9.56, 48.95], [1.71, 0.89, 48.93], [0.24, 11.43, 47.61], [0.24, 2.13, 46.94], [0.24, 11.43, 45.64], [1.71, 2.12, 45.64], [1.71, 0.25, 45.64], [1.71, 10.2, 45.63], [0.24, 2.12, 44.33], [0.24, 11.43, 43.66], [0.24, 2.12, 42.36], [1.71, 11.43, 42.36], [1.71, 9.56, 42.36], [1.71, 0.89, 42.35], [0.24, 11.43, 41.05], [0.24, 2.13, 40.38], [0.24, 11.44, 39.03], [1.73, 2.14, 39.12], [1.72, 0.26, 38.97], [1.71, 10.21, 39.09], [0.26, 2.19, 37.85], [0.26, 11.24, 36.98], [0.25, 2.09, 35.99], [1.72, 11.41, 35.6], [1.7, 9.48, 35.38], [1.71, 0.88, 35.85], [0.23, 11.6, 34.36], [0.24, 8.35, 53.59], [0.24, 5.22, 52.09], [1.71, 8.32, 52.41], [1.72, 6.41, 52.37], [1.71, 4.03, 52.31], [0.24, 8.31, 50.97], [0.24, 5.24, 50.2], [0.24, 8.33, 48.99], [1.71, 5.23, 48.88], [1.71, 3.36, 48.95], [1.71, 7.1, 48.93], [0.24, 5.22, 47.61], [0.24, 8.33, 46.94], [0.24, 5.23, 45.64], [1.71, 8.33, 45.64], [1.71, 6.45, 45.64], [1.71, 4.0, 45.63], [0.24, 8.32, 44.33], [0.24, 5.23, 43.66], [0.24, 8.33, 42.36], [1.71, 5.23, 42.36], [1.71, 3.35, 42.36], [1.71, 7.1, 42.35], [0.24, 5.22, 41.05], [0.24, 8.33, 40.38], [0.24, 5.23, 39.05], [1.71, 8.34, 39.13], [1.71, 6.48, 39.02], [1.71, 4.01, 39.1], [0.25, 8.4, 37.79], [0.27, 5.21, 37.04], [0.24, 8.33, 35.9], [1.72, 5.2, 35.65], [1.66, 3.28, 35.53], [1.72, 7.12, 35.73], [0.18, 5.26, 34.45]], "relaxed_positions_A": [[2.83, 5.12, 7.36], [0.9, 6.64, 6.89], [2.5, 8.33, 8.16], [1.25, 10.63, 8.45], [4.67, 3.94, 8.61], [2.62, 12.16, 9.54], [0.03, 5.95, 8.96], [4.63, 7.86, 9.65], [1.67, 1.82, 9.37], [5.86, 9.78, 10.26], [3.01, 3.57, 10.3], [4.48, 11.65, 10.78], [1.49, 5.36, 10.76], [0.1, 1.31, 11.5], [2.93, 7.39, 11.62], [1.22, 9.31, 12.22], [4.2, 3.09, 12.26], [2.95, 11.2, 12.88], [0.0, 4.99, 12.88], [1.48, 0.8, 13.74], [4.42, 7.01, 13.74], [2.95, 2.59, 14.18], [0.0, 8.8, 14.18], [4.66, 10.7, 14.83], [1.71, 4.5, 14.83], [0.0, 0.19, 15.48], [2.95, 6.4, 15.48], [4.42, 1.98, 15.91], [1.48, 8.19, 15.91], [0.0, 4.0, 16.77], [2.95, 10.2, 16.77], [1.24, 12.1, 17.42], [4.19, 5.9, 17.42], [2.95, 1.59, 18.07], [0.0, 7.8, 18.07], [1.48, 3.61, 18.93], [4.42, 9.81, 18.93], [2.95, 5.4, 19.37], [0.0, 11.6, 19.37], [4.66, 1.09, 20.02], [1.71, 7.3, 20.02], [0.0, 3.0, 20.67], [2.95, 9.2, 20.67], [4.42, 4.79, 21.1], [1.48, 10.99, 21.1], [0.0, 6.8, 21.96], [2.95, 0.6, 21.96], [1.24, 2.5, 22.61], [4.19, 8.7, 22.61], [2.95, 4.4, 23.26], [0.0, 10.6, 23.26], [1.48, 6.41, 24.12], [4.42, 0.21, 24.12], [2.95, 8.2, 24.56], [0.0, 2.0, 24.56], [4.66, 3.9, 25.21], [1.71, 10.1, 25.21], [0.0, 5.8, 25.86], [2.95, 12.01, 25.86], [4.42, 7.59, 26.3], [1.48, 1.38, 26.3], [0.0, 9.61, 27.15], [2.95, 3.4, 27.15], [1.27, 5.33, 27.75], [4.17, 11.51, 27.83], [3.06, 7.09, 28.54], [0.04, 0.97, 28.47], [1.58, 9.18, 29.26], [4.48, 3.0, 29.25], [2.92, 11.07, 29.8], [0.06, 4.82, 29.69], [4.66, 6.59, 30.64], [1.66, 0.53, 30.5], [5.6, 8.67, 30.45], [2.96, 2.49, 31.01], [4.21, 10.15, 31.58], [1.78, 4.53, 31.31], [5.52, 12.38, 32.13], [3.97, 1.92, 33.04], [5.72, 3.7, 32.69], [3.18, 2.14, 53.6], [3.18, 11.43, 52.1], [4.65, 2.12, 52.42], [4.66, 0.2, 52.38], [4.65, 10.24, 52.32], [3.18, 2.1, 50.98], [3.18, 11.44, 50.2], [3.18, 2.12, 48.99], [4.65, 11.43, 48.88], [4.65, 9.56, 48.96], [4.65, 0.89, 48.93], [3.18, 11.43, 47.62], [3.18, 2.13, 46.95], [3.18, 11.43, 45.64], [4.65, 2.12, 45.64], [4.65, 0.25, 45.65], [4.65, 10.2, 45.64], [3.18, 2.12, 44.34], [3.18, 11.43, 43.67], [3.18, 2.12, 42.36], [4.65, 11.43, 42.36], [4.65, 9.56, 42.37], [4.65, 0.89, 42.36], [3.18, 11.43, 41.05], [3.18, 2.13, 40.39], [3.18, 11.43, 39.01], [4.64, 2.14, 39.08], [4.65, 0.25, 38.99], [4.66, 10.21, 39.1], [3.15, 2.18, 37.75], [3.16, 11.23, 37.02], [3.19, 2.1, 35.7], [4.64, 11.41, 35.63], [4.67, 9.49, 35.45], [4.67, 0.87, 35.98], [3.18, 11.5, 34.44], [3.18, 8.35, 53.6], [3.18, 5.22, 52.1], [4.65, 8.32, 52.42], [4.66, 6.41, 52.38], [4.65, 4.03, 52.32], [3.18, 8.31, 50.98], [3.18, 5.24, 50.2], [3.18, 8.33, 48.99], [4.65, 5.23, 48.88], [4.65, 3.35, 48.96], [4.65, 7.1, 48.93], [3.18, 5.22, 47.62], [3.18, 8.33, 46.95], [3.18, 5.22, 45.64], [4.65, 8.33, 45.64], [4.65, 6.45, 45.65], [4.65, 4.0, 45.64], [3.18, 8.32, 44.34], [3.18, 5.23, 43.67], [3.18, 8.33, 42.36], [4.65, 5.22, 42.36], [4.65, 3.35, 42.37], [4.65, 7.1, 42.36], [3.18, 5.22, 41.05], [3.18, 8.33, 40.39], [3.17, 5.23, 39.04], [4.65, 8.34, 39.11], [4.65, 6.47, 39.03], [4.65, 4.01, 39.09], [3.17, 8.38, 37.77], [3.14, 5.22, 37.07], [3.17, 8.35, 35.84], [4.63, 5.22, 35.73], [4.68, 3.32, 35.84], [4.64, 7.13, 35.78], [3.21, 5.24, 34.48], [0.23, 2.14, 53.6], [0.23, 11.43, 52.1], [1.7, 2.12, 52.42], [1.71, 0.2, 52.38], [1.7, 10.24, 52.32], [0.23, 2.1, 50.98], [0.23, 11.44, 50.2], [0.23, 2.12, 48.99], [1.7, 11.43, 48.88], [1.7, 9.56, 48.96], [1.7, 0.89, 48.93], [0.23, 11.43, 47.62], [0.23, 2.13, 46.95], [0.23, 11.43, 45.64], [1.7, 2.12, 45.64], [1.7, 0.25, 45.65], [1.7, 10.2, 45.64], [0.23, 2.12, 44.34], [0.23, 11.43, 43.67], [0.23, 2.12, 42.36], [1.7, 11.43, 42.36], [1.7, 9.56, 42.37], [1.7, 0.89, 42.36], [0.23, 11.43, 41.05], [0.23, 2.13, 40.39], [0.23, 11.43, 39.01], [1.72, 2.13, 39.1], [1.7, 0.25, 39.0], [1.7, 10.21, 39.11], [0.25, 2.18, 37.84], [0.24, 11.25, 37.0], [0.22, 2.08, 35.96], [1.7, 11.41, 35.59], [1.68, 9.49, 35.44], [1.69, 0.88, 35.86], [0.21, 11.59, 34.38], [0.23, 8.35, 53.6], [0.23, 5.22, 52.1], [1.7, 8.32, 52.42], [1.71, 6.41, 52.38], [1.7, 4.03, 52.32], [0.23, 8.31, 50.98], [0.23, 5.24, 50.2], [0.23, 8.33, 48.99], [1.7, 5.23, 48.88], [1.7, 3.35, 48.96], [1.7, 7.1, 48.93], [0.23, 5.22, 47.62], [0.23, 8.33, 46.95], [0.23, 5.22, 45.64], [1.7, 8.33, 45.64], [1.7, 6.45, 45.65], [1.7, 4.0, 45.64], [0.23, 8.32, 44.34], [0.23, 5.23, 43.67], [0.23, 8.33, 42.36], [1.7, 5.22, 42.36], [1.7, 3.35, 42.37], [1.7, 7.1, 42.36], [0.23, 5.22, 41.05], [0.23, 8.33, 40.39], [0.23, 5.23, 39.04], [1.7, 8.34, 39.11], [1.7, 6.47, 39.05], [1.7, 4.01, 39.11], [0.23, 8.38, 37.78], [0.25, 5.23, 37.06], [0.23, 8.32, 35.88], [1.71, 5.2, 35.63], [1.65, 3.29, 35.57], [1.7, 7.12, 35.71], [0.17, 5.26, 34.46]], "largest_force_eV_per_A": 0.073}, "notes_on_the_results": {"warnings": ["CdSiAs₂'s bare levels, and so the dipole, are those of its partly filled plane, and may be far from a real surface's. So may the line-up, where the crystals hardly bond.", "In the slab of MgF₂, the elements' potentials have shifted from the bulk's by amounts that differ by 0.31 eV, and their mean places its edges."]}, "run_times": ["structure search with the learned potential PET-MAD and D3 (224 atoms): 441 s on 16 vCPUs (AMD EPYC).", "r²SCAN+rVV10 potentials and edges of a bulk crystal in our DFT code, 2 runs (6 to 8 atoms): 3 to 9 s each on 16 vCPUs (AMD EPYC, Intel Xeon).", "HSE06 band edges of a bulk crystal in our DFT code, 2 runs (6 to 8 atoms): 5 to 12 s each on 16 vCPUs (AMD EPYC, Intel Xeon).", "r²SCAN+rVV10 relaxation of a slab in our DFT code, 3 runs (80 to 224 atoms): 185 to 2,125 s each on 16 vCPUs (Intel Xeon).", "r²SCAN+rVV10 single point of a slab in our DFT code, 3 runs (80 to 224 atoms): 85 to 251 s each on 16 vCPUs (AMD EPYC, Intel Xeon)."]}